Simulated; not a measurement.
{"material": "F-43m ErAuSn(110) on P-4m2 InGaAs₂(112) [zincblende (110)]", "family": "junctions of semiconductors and insulators", "design": {"substrate": "InGaAs2", "film": "ErAuSn", "fit": 1}, "method": "One abrupt interface between two stoichiometric slabs in vacuum, at 0 K, with the film strained to the substrate. Indices are on the axes of each space group's standard setting. Each crystal was relaxed beforehand in r²SCAN+rVV10 in VASP. The learned potential PET-MAD ranked its faces and endings, and with D3 chose the arrangement, and but for magnetic metals and some other magnets set the film's thinning and inner displacements and each slab's far face, which DFT holds as they are. r²SCAN+rVV10 in our DFT code (PAW, 480 eV, dipole correction) relaxed up to 6 Å on each side of the interface, and the same atoms of each slab alone, for up to three pairs of endings. The values are those of the pair with the highest work of separation less the cost of its two cuts, which is the potential's less what the bare slabs gain in DFT. Band edges are those of the unstrained bulk crystals in HSE06, plus any spin–orbit shift from r²SCAN in VASP, lined up by the atoms' potentials in each slab's middle, and followed to the interface along any field there.", "check_against_measurements": {"summary": "The valence offsets were compared with published measurements on 103 pairs, whatever face was measured, and the conduction offsets on 40, many of them derived from measured gaps. They were 0.91 and 0.93 eV off (root mean square). Half of the valence offsets were within 0.38 eV, but 19 missed by over 1 eV, and the worst by 3.9 eV. Sorted afterwards, those with a face that is said to be made neutral by a partly filled plane, or with a warning of a field, did no better than predicting no change, and those with a gap of over 6 eV were about 1.2 eV off. The work and the dipole are unchecked. About a fifth of the library was added after this comparison: most of its magnets, ordered alloys and semimetals, every crystal of over 24 atoms, and those with Pr, Nd or a noble gas.", "properties": {"valence offset": {"bar": "missed, with a mean error in a change of 0.92 eV, against a bar of 0.35 and 1.76 for predicting no change", "least_change_taken_as_resolved": "0.95 eV"}, "conduction offset": {"bar": "missed, with a mean error in a change of 0.70 eV, against a bar of 0.35 and 1.42 for predicting no change", "least_change_taken_as_resolved": "0.95 eV"}}}, "known_limit": "Where our DFT code holds a lanthanide's 4f shell in the core, it uses pslibrary's PAW files with an added f projector. That projector was set by agreement with VASP, so a repeat in VASP isn't wholly independent.", "warnings": ["The 4f electrons of Er are held in the core, as for a trivalent atom, by pslibrary's PAW files with an added f projector that was set by agreement with VASP.", "InGaAs₂ is a small ordered cell, which stands for a crystal whose mixed atoms are usually disordered. Its gap and band edges may differ from a random one's by a few tenths of an eV.", "Nothing tests how far the two crystals would react in time, or whether this interface could be grown. Other faces, endings or oxygen contents can give very different values."], "caution": "Some of these results are doubtful; see the notes after them.", "substrate": {"formula": "InGaAs2", "space_group": "P-4m2", "lattice_lengths_A": [4.129, 4.129, 5.929], "face": "(112)", "cells_in_the_ending": 1, "outer_planes_before_relaxing": "InGaAs₂, InGaAs₂ at 2.2 Å", "on_the_relaxed_bare_face": "each element's outermost atom lies at a depth of 0.0 Å for As, 0.7 Å for In and 0.8 Å for Ga", "hse06_gap_eV": 0.56, "r2scan_rvv10_gap_without_spin_orbit_coupling_eV": 0.33, "spin_orbit_coupling_included": true, "bare_ionisation_energy_eV": 5.05, "bare_electron_affinity_eV": 4.49}, "film": {"formula": "ErAuSn", "space_group": "F-43m", "lattice_lengths_A": [6.618, 6.618, 6.618], "face": "(110)", "cells_in_the_ending": 1, "outer_planes_before_relaxing": "ErAuSn, ErAuSn at 2.3 Å", "on_the_relaxed_bare_face": "each element's outermost atom lies at a depth of 0.0 Å for Sn, 0.2 Å for Er and 0.3 Å for Au", "note": "The lattice lengths are the unstrained crystal's, and the bare levels the strained film's.", "hse06_gap_eV": 0.03, "r2scan_rvv10_gap_without_spin_orbit_coupling_eV": 0.1, "spin_orbit_coupling_included": true, "bare_ionisation_energy_eV": 3.99, "bare_electron_affinity_eV": 3.96}, "fit": "3 cells of ErAuSn(110) on 2 of InGaAs₂(112), with [1-1-2] along [11-1], in 97.2 Å² and 178 atoms; the film is strained by +2.7% and +1.9% in the plane and −1.9% along its normal", "values": {"valence_offset_eV": 0.63, "conduction_offset_eV": 0.1, "work_of_separation_J_per_m2": 1.47, "shortest_distance_across_A": 2.59, "interface_dipole_eV": -0.43, "alignment": "a broken gap (type III), with the lower conduction edge in InGaAs₂ and the higher valence edge in ErAuSn"}, "standard_errors": {"valence_offset_eV": 0.2, "conduction_offset_eV": 0.2, "interface_dipole_eV": 0.2}, "definitions": {"valence_offset_eV": "The film's valence edge less the substrate's.", "conduction_offset_eV": "The film's conduction edge less the substrate's.", "work_of_separation_J_per_m2": "The energy to part the interface into two relaxed slabs, with the film still strained.", "shortest_distance_across_A": "The shortest distance between an atom of the substrate and one of the film.", "interface_dipole_eV": "How far joining raises the film's levels against the substrate's, from where a common vacuum level puts them.", "standard_errors": "Rough allowances for tied endings, a field in a slab, charge in r²SCAN's bands or a semimetal's gap on the k-mesh. They aren't statistical, and leave out the method's own error."}, "search": ["the learned potential PET-MAD, with D3's dispersion, relaxed 32 placings, and has a work of separation of 1.39 J/m² for this one", "InGaAs₂ ends, before relaxing and in one cell of its face, in InGaAs₂, InGaAs₂ at 2.2 Å", "ErAuSn ends, before relaxing and in one cell of its face, in ErAuSn, ErAuSn at 2.3 Å", "InGaAs₂'s indices are on its ordered cell's axes, and its (112) is the (110) face of its parent zincblende", "the potential has no spin, and was given Y in place of Er"], "other_endings": [], "bonding": "shortest distance across 2.59 Å (Au–Ga, the film's atom first); contacts within 1.17 times their covalent radii and 0.7 Å of both atoms' shortest: Au–Ga 1.0 per nm² at 2.59 Å, Au–As 2.1 per nm² at 2.66–2.77 Å, Sn–As 1.0 per nm² at 2.73 Å, Au–In 1.0 per nm² at 2.78 Å, Sn–Ga 1.0 per nm² at 2.79 Å, Er–As 4.1 per nm² at 2.81–3.05 Å, Sn–In 2.1 per nm² at 2.96–3.05 Å, Er–Ga 2.1 per nm² at 3.02–3.08 Å, Er–In 1.0 per nm² at 3.17 Å", "structure": {"cell_A": [[0.0, 8.321, 0.0], [-11.678, 0.0, 0.0], [0.0, 0.0, 57.6]], "symbols": "As In Ga As As In Ga As As In Ga As As In Ga As As In Ga As As In Ga As As In Ga As As In Ga As As In Ga As As In Ga As As In Ga As As In Ga As As In Ga As As In Ga As As In Ga As As In Ga As As In Ga As As In Ga As As In Ga As As In Ga As As In Ga As As In Ga As Er Au Sn Er Au Sn Er Au Sn Er Au Sn Er Au Sn Er Au Sn Er Au Sn Er Au Sn Er Au Sn Er Au Sn Er Au Sn Er Au Sn Er Au Sn Er Au Sn Er Au Sn Er Au Sn Er Au Sn Er Au Sn Er Au Sn Er Au Sn Er Au Sn Er Au Sn Er Au Sn Er Au Sn Er Au Sn Er Au Sn Er Au Sn Er Au Sn Er Au Sn Er Au Sn", "substrate_atoms": 88, "positions_from_the_learned_potential_A": [[-1.53, 1.68, 6.63], [-6.25, 3.92, 7.37], [-0.42, 8.0, 7.44], [-1.76, 6.08, 6.79], [-4.37, 7.96, 8.97], [-2.9, 1.8, 8.91], [-2.91, 5.97, 8.98], [-4.36, 3.97, 9.14], [-1.47, 5.92, 11.03], [-5.86, 8.09, 11.14], [-5.86, 3.9, 11.14], [-1.51, 1.92, 11.17], [-4.38, 3.85, 13.11], [-2.92, 6.02, 13.2], [-2.92, 1.86, 13.2], [-4.38, 8.18, 13.28], [-1.46, 1.8, 15.19], [-0.0, 3.97, 15.28], [-5.84, 8.13, 15.28], [-1.46, 6.13, 15.36], [-4.38, 8.08, 17.27], [-2.92, 1.92, 17.36], [-2.92, 6.08, 17.36], [-4.38, 4.09, 17.44], [-1.46, 6.03, 19.35], [-5.84, 8.19, 19.44], [-0.0, 4.03, 19.44], [-1.46, 2.04, 19.52], [-4.38, 3.98, 21.43], [-2.92, 6.15, 21.52], [-2.92, 1.98, 21.52], [-4.38, 8.31, 21.6], [-1.4, 1.94, 23.51], [-5.91, 4.0, 23.53], [-5.85, 8.32, 23.57], [-1.49, 6.25, 23.7], [-4.37, 8.24, 25.54], [-2.76, 1.99, 25.73], [-3.11, 6.12, 25.56], [-4.41, 4.04, 25.64], [-2.1, 5.91, 27.73], [-5.51, 0.2, 27.86], [-5.63, 4.03, 27.75], [-0.88, 2.16, 27.64], [-7.37, 1.68, 6.63], [-0.41, 3.92, 7.37], [-6.26, 8.0, 7.44], [-7.6, 6.08, 6.79], [-10.21, 7.96, 8.97], [-8.74, 1.8, 8.91], [-8.75, 5.97, 8.98], [-10.2, 3.97, 9.14], [-7.31, 5.92, 11.03], [-0.02, 8.09, 11.14], [-0.02, 3.9, 11.14], [-7.34, 1.92, 11.17], [-10.22, 3.85, 13.11], [-8.76, 6.02, 13.2], [-8.76, 1.86, 13.2], [-10.22, 8.18, 13.28], [-7.3, 1.8, 15.19], [-5.84, 3.97, 15.28], [-0.0, 8.13, 15.28], [-7.3, 6.13, 15.36], [-10.22, 8.08, 17.27], [-8.76, 1.92, 17.36], [-8.76, 6.08, 17.36], [-10.22, 4.09, 17.44], [-7.3, 6.03, 19.35], [-0.0, 8.19, 19.44], [-5.84, 4.03, 19.44], [-7.3, 2.04, 19.52], [-10.22, 3.98, 21.43], [-8.76, 6.15, 21.52], [-8.76, 1.98, 21.52], [-10.22, 8.31, 21.6], [-7.43, 1.9, 23.59], [-11.65, 4.12, 23.6], [-0.0, 8.23, 23.59], [-7.21, 6.27, 23.65], [-10.24, 8.09, 25.68], [-8.94, 2.04, 25.77], [-8.56, 6.29, 25.68], [-10.1, 4.38, 25.75], [-7.14, 6.27, 27.76], [-0.26, 7.77, 27.67], [-11.65, 4.51, 27.6], [-7.44, 2.08, 27.94], [-1.64, 7.52, 50.78], [-0.72, 4.67, 50.8], [-3.58, 4.76, 50.97], [-1.63, 3.35, 48.51], [-0.64, 0.62, 48.48], [-11.34, 6.17, 48.51], [-1.65, 7.49, 46.16], [-0.66, 4.76, 46.16], [-3.57, 4.76, 46.16], [-1.65, 3.33, 43.86], [-0.66, 0.6, 43.86], [-11.35, 6.15, 43.86], [-1.65, 7.49, 41.57], [-0.66, 4.76, 41.57], [-3.57, 4.76, 41.57], [-1.65, 3.33, 39.27], [-0.66, 0.6, 39.27], [-11.35, 6.15, 39.27], [-1.65, 7.49, 36.98], [-0.66, 4.76, 36.98], [-3.57, 4.76, 36.98], [-1.65, 3.33, 34.68], [-0.66, 0.6, 34.69], [-11.35, 6.15, 34.68], [-1.61, 7.53, 32.28], [-0.68, 4.76, 32.31], [-3.58, 4.77, 32.37], [-1.85, 3.65, 29.81], [-0.74, 0.8, 30.03], [-11.06, 5.97, 29.94], [-5.53, 1.97, 50.78], [-4.62, 7.44, 50.8], [-7.48, 7.53, 50.97], [-5.53, 6.12, 48.51], [-4.53, 3.39, 48.48], [-3.56, 0.62, 48.51], [-5.54, 1.95, 46.16], [-4.55, 7.53, 46.16], [-7.46, 7.54, 46.16], [-5.54, 6.11, 43.86], [-4.55, 3.37, 43.86], [-3.57, 0.6, 43.86], [-5.54, 1.95, 41.57], [-4.55, 7.53, 41.57], [-7.46, 7.54, 41.57], [-5.54, 6.11, 39.27], [-4.55, 3.37, 39.27], [-3.57, 0.6, 39.27], [-5.54, 1.95, 36.98], [-4.55, 7.53, 36.98], [-7.46, 7.54, 36.98], [-5.54, 6.11, 34.68], [-4.55, 3.37, 34.69], [-3.57, 0.6, 34.68], [-5.56, 1.92, 32.44], [-4.52, 7.53, 32.4], [-7.44, 7.5, 32.33], [-5.36, 6.14, 30.01], [-4.67, 3.34, 30.06], [-3.64, 0.69, 30.08], [-9.42, 4.74, 50.78], [-8.51, 1.89, 50.8], [-11.37, 1.98, 50.97], [-9.42, 0.58, 48.51], [-8.43, 6.16, 48.48], [-7.45, 3.39, 48.51], [-9.43, 4.72, 46.16], [-8.44, 1.98, 46.16], [-11.35, 1.99, 46.16], [-9.43, 0.56, 43.86], [-8.44, 6.14, 43.86], [-7.46, 3.37, 43.86], [-9.43, 4.72, 41.57], [-8.44, 1.98, 41.57], [-11.35, 1.99, 41.57], [-9.43, 0.56, 39.27], [-8.44, 6.14, 39.27], [-7.46, 3.37, 39.27], [-9.43, 4.72, 36.98], [-8.44, 1.98, 36.98], [-11.35, 1.99, 36.98], [-9.43, 0.56, 34.68], [-8.44, 6.14, 34.69], [-7.46, 3.37, 34.68], [-9.45, 4.69, 32.43], [-8.51, 1.88, 32.32], [-11.38, 2.01, 32.29], [-9.32, 0.56, 29.84], [-8.34, 6.09, 30.1], [-7.44, 3.46, 30.3]], "relaxed_positions_A": [[-1.53, 1.68, 6.63], [-6.25, 3.92, 7.37], [-0.42, 8.0, 7.44], [-1.76, 6.08, 6.79], [-4.37, 7.96, 8.97], [-2.9, 1.8, 8.91], [-2.91, 5.97, 8.98], [-4.36, 3.97, 9.14], [-1.47, 5.92, 11.03], [-5.86, 8.09, 11.14], [-5.86, 3.9, 11.14], [-1.51, 1.92, 11.17], [-4.38, 3.85, 13.11], [-2.92, 6.02, 13.2], [-2.92, 1.86, 13.2], [-4.38, 8.18, 13.28], [-1.46, 1.8, 15.19], [0.0, 3.97, 15.28], [-5.84, 8.13, 15.28], [-1.46, 6.13, 15.36], [-4.38, 8.08, 17.27], [-2.92, 1.92, 17.36], [-2.92, 6.08, 17.36], [-4.38, 4.09, 17.44], [-1.46, 6.03, 19.35], [-5.84, 8.19, 19.44], [0.0, 4.03, 19.44], [-1.46, 2.04, 19.52], [-4.38, 3.98, 21.43], [-2.92, 6.15, 21.52], [-2.92, 1.98, 21.52], [-4.38, 8.31, 21.6], [-1.41, 1.93, 23.51], [-5.92, 3.98, 23.54], [-5.85, 8.32, 23.58], [-1.49, 6.24, 23.7], [-4.37, 8.24, 25.53], [-2.77, 1.99, 25.75], [-3.12, 6.1, 25.56], [-4.42, 4.03, 25.63], [-2.09, 5.91, 27.71], [-5.53, 0.14, 27.86], [-5.6, 4.03, 27.8], [-0.88, 2.16, 27.64], [-7.37, 1.68, 6.63], [-0.41, 3.92, 7.37], [-6.26, 8.0, 7.44], [-7.6, 6.08, 6.79], [-10.21, 7.96, 8.97], [-8.74, 1.8, 8.91], [-8.75, 5.97, 8.98], [-10.2, 3.97, 9.14], [-7.31, 5.92, 11.03], [-0.02, 8.09, 11.14], [-0.02, 3.9, 11.14], [-7.34, 1.92, 11.17], [-10.22, 3.85, 13.11], [-8.76, 6.02, 13.2], [-8.76, 1.86, 13.2], [-10.22, 8.18, 13.28], [-7.3, 1.8, 15.19], [-5.84, 3.97, 15.28], [0.0, 8.13, 15.28], [-7.3, 6.13, 15.36], [-10.22, 8.08, 17.27], [-8.76, 1.92, 17.36], [-8.76, 6.08, 17.36], [-10.22, 4.09, 17.44], [-7.3, 6.03, 19.35], [0.0, 8.19, 19.44], [-5.84, 4.03, 19.44], [-7.3, 2.04, 19.52], [-10.22, 3.98, 21.43], [-8.76, 6.15, 21.52], [-8.76, 1.98, 21.52], [-10.22, 8.31, 21.6], [-7.44, 1.88, 23.59], [-11.65, 4.11, 23.62], [0.0, 8.22, 23.6], [-7.21, 6.26, 23.64], [-10.24, 8.09, 25.66], [-8.91, 2.03, 25.81], [-8.55, 6.29, 25.67], [-10.09, 4.37, 25.74], [-7.14, 6.21, 27.76], [-0.25, 7.79, 27.69], [-11.63, 4.54, 27.61], [-7.43, 2.04, 28.0], [-1.65, 7.51, 50.71], [-0.73, 4.66, 50.73], [-3.59, 4.75, 50.9], [-1.64, 3.34, 48.44], [-0.65, 0.61, 48.41], [-11.35, 6.16, 48.44], [-1.65, 7.49, 46.09], [-0.66, 4.75, 46.09], [-3.58, 4.76, 46.09], [-1.65, 3.33, 43.79], [-0.66, 0.59, 43.8], [-11.36, 6.14, 43.79], [-1.65, 7.49, 41.5], [-0.66, 4.75, 41.5], [-3.58, 4.76, 41.5], [-1.65, 3.33, 39.2], [-0.66, 0.59, 39.21], [-11.36, 6.14, 39.2], [-1.65, 7.49, 36.91], [-0.66, 4.75, 36.91], [-3.58, 4.76, 36.91], [-1.65, 3.33, 34.62], [-0.66, 0.59, 34.62], [-11.36, 6.14, 34.62], [-1.64, 7.53, 32.25], [-0.69, 4.77, 32.29], [-3.58, 4.78, 32.35], [-1.87, 3.68, 29.79], [-0.75, 0.81, 30.06], [-11.06, 5.95, 29.95], [-5.54, 1.96, 50.71], [-4.62, 7.43, 50.73], [-7.48, 7.52, 50.9], [-5.53, 6.12, 48.44], [-4.54, 3.38, 48.41], [-3.57, 0.61, 48.44], [-5.55, 1.94, 46.09], [-4.56, 7.52, 46.09], [-7.47, 7.53, 46.09], [-5.55, 6.1, 43.79], [-4.56, 3.36, 43.8], [-3.58, 0.59, 43.79], [-5.55, 1.94, 41.5], [-4.56, 7.52, 41.5], [-7.47, 7.53, 41.5], [-5.55, 6.1, 39.2], [-4.56, 3.36, 39.21], [-3.58, 0.59, 39.2], [-5.55, 1.94, 36.91], [-4.56, 7.52, 36.91], [-7.47, 7.53, 36.91], [-5.55, 6.1, 34.62], [-4.56, 3.36, 34.62], [-3.58, 0.59, 34.62], [-5.56, 1.89, 32.39], [-4.52, 7.53, 32.36], [-7.44, 7.52, 32.33], [-5.41, 6.15, 30.02], [-4.64, 3.4, 30.12], [-3.65, 0.71, 30.06], [-9.43, 4.74, 50.71], [-8.52, 1.89, 50.73], [-11.38, 1.98, 50.9], [-9.43, 0.57, 48.44], [-8.44, 6.16, 48.41], [-7.46, 3.39, 48.44], [-9.44, 4.71, 46.09], [-8.45, 1.98, 46.09], [-11.36, 1.98, 46.09], [-9.44, 0.55, 43.79], [-8.45, 6.14, 43.8], [-7.47, 3.37, 43.79], [-9.44, 4.71, 41.5], [-8.45, 1.98, 41.5], [-11.36, 1.98, 41.5], [-9.44, 0.55, 39.2], [-8.45, 6.14, 39.21], [-7.47, 3.37, 39.2], [-9.44, 4.71, 36.91], [-8.45, 1.98, 36.91], [-11.36, 1.98, 36.91], [-9.44, 0.55, 34.62], [-8.45, 6.14, 34.62], [-7.47, 3.37, 34.62], [-9.46, 4.69, 32.39], [-8.5, 1.89, 32.31], [-11.37, 2.02, 32.27], [-9.31, 0.56, 29.89], [-8.34, 6.12, 30.13], [-7.43, 3.46, 30.33]], "largest_force_eV_per_A": 0.015}, "notes_on_the_results": {"warnings": ["In the slab of ErAuSn, the elements' potentials have shifted from the bulk's by amounts that differ by 0.31 eV, and their mean places its edges.", "r²SCAN all but closes ErAuSn's gap, so its edges are less sure.", "In r²SCAN's narrower gaps the two crystals' bands overlap, so charge that passes between them may make the offsets too small."]}, "run_times": ["structure search with the learned potential PET-MAD and D3 (178 atoms): 275 s on 16 vCPUs (AMD EPYC).", "r²SCAN+rVV10 potentials and edges of a bulk crystal in our DFT code, 2 runs (3 to 4 atoms): 6 to 11 s each on 16 vCPUs (AMD EPYC).", "HSE06 band edges of a bulk crystal in our DFT code (4 atoms): 7 s on 16 vCPUs (AMD EPYC).", "HSE06 band edges of a bulk crystal in our DFT code (3 atoms): 78 s on 16 vCPUs (Intel Xeon).", "r²SCAN+rVV10 relaxation of a slab in our DFT code, 3 runs (88 to 178 atoms): 186 to 1,324 s each on 16 vCPUs (Intel Xeon).", "r²SCAN+rVV10 single point of a slab in our DFT code, 3 runs (88 to 178 atoms): 98 to 569 s each on 16 vCPUs (Intel Xeon)."]}